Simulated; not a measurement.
{"material": "amorphous Al₅₇Si₃₇La₆ oxynitride with 37% N", "family": "silicate, aluminate and oxynitride glasses", "design": {"Al": 57, "Mg": 0, "Sr": 0, "La": 6, "Y": 0, "Sc": 0, "Ta": 0, "Ti": 0, "nitrogen": 37}, "nominal_atomic_percent": {"Al": 23.54, "Si": 15.28, "La": 2.48, "O": 36.99, "N": 21.72}, "method": "One small cell of this glass, which a learned potential quenched from the melt. r²SCAN in the DFT code relaxed the atoms without spin, in a cell whose volume the potential had set, and HSE06 was run on the result. A gap lies between a cell's highest filled and lowest empty levels at Γ, so tail and defect states count. The formation energy is from the elements' crystals and O₂ and N₂ molecules, with no correction. The quench is many orders of magnitude faster than any real melt's, and the glass has no hydrogen or pores, so a deposited film may be denser or lighter. This composition may crystallise, unmix or lose nitrogen when it is really melted.", "check_against_measurements": "None of these values has been checked against measurements.", "atoms_in_the_cell": {"Al": 20, "La": 2, "N": 18, "O": 30, "Si": 12}, "shows_crystalline_order": false, "formation_energy_ev_per_atom": -2.338, "r2scan_gap_ev": 3.182, "hse06_gap_ev": 4.018, "relaxation": {"converged": true, "steps": 7, "energy_change_ev": -0.092, "largest_force_left_ev_per_angstrom": 0.028}, "structure_from_the_learned_potential": {"cubic_cell_side_angstrom": 9.929, "positions_angstrom": {"Al": [[0.217, 8.633, 6.069], [8.05, 0.78, 5.365], [7.562, 3.13, 7.582], [7.295, 5.757, 9.477], [9.412, 7.698, 0.078], [7.541, 8.199, 7.499], [4.984, 7.542, 9.197], [0.385, 6.386, 7.72], [2.339, 4.066, 6.507], [3.525, 1.816, 8.741], [9.393, 3.772, 4.959], [2.347, 4.798, 3.871], [4.724, 5.812, 5.913], [3.921, 7.506, 3.546], [3.831, 3.108, 1.704], [2.088, 9.108, 8.607], [1.322, 0.133, 0.92], [0.423, 0.98, 3.862], [8.05, 5.779, 5.745], [5.095, 0.646, 3.657]], "La": [[7.566, 7.968, 3.524], [7.096, 2.68, 1.049]], "N": [[4.474, 0.924, 5.401], [3.017, 0.296, 0.052], [7.388, 5.253, 1.456], [0.681, 1.268, 2.098], [1.52, 4.884, 7.903], [8.204, 9.142, 8.985], [5.507, 8.996, 0.305], [8.039, 7.912, 1.33], [4.781, 1.512, 1.956], [3.651, 3.52, 9.602], [8.675, 5.274, 4.073], [2.27, 3.577, 2.508], [2.454, 6.52, 3.089], [4.065, 7.49, 5.388], [8.838, 7.292, 6.5], [5.095, 5.921, 0.188], [6.569, 4.065, 8.822], [2.238, 9.546, 6.758]], "O": [[1.465, 7.231, 6.29], [9.104, 2.058, 4.629], [8.982, 6.159, 9.083], [4.391, 5.15, 7.535], [9.249, 0.23, 6.822], [6.51, 7.086, 8.378], [6.379, 5.968, 5.549], [2.71, 2.296, 7.082], [2.155, 5.832, 0.417], [8.512, 4.183, 6.503], [5.143, 4.14, 2.233], [0.806, 7.859, 8.686], [1.894, 1.269, 4.691], [3.535, 4.655, 5.221], [8.453, 2.015, 8.653], [1.052, 3.293, 0.167], [0.669, 0.418, 9.158], [0.032, 6.107, 1.79], [6.924, 1.939, 6.358], [1.13, 8.257, 1.21], [5.422, 6.768, 2.851], [3.528, 7.889, 8.149], [4.163, 9.16, 2.754], [1.164, 4.13, 5.122], [6.615, 9.425, 6.592], [9.333, 3.575, 2.127], [9.53, 9.41, 4.509], [5.026, 1.239, 8.061], [6.817, 0.29, 4.082], [7.553, 0.611, 1.279]], "Si": [[8.8, 5.133, 2.417], [2.844, 1.015, 5.933], [5.716, 5.588, 1.762], [4.379, 0.02, 1.173], [2.013, 4.46, 9.447], [2.957, 7.966, 6.509], [9.117, 0.549, 8.454], [4.934, 4.615, 8.962], [0.914, 2.914, 1.766], [1.567, 6.677, 1.695], [7.233, 9.152, 0.523], [5.657, 0.85, 6.627]]}}, "structure_relaxed_by_dft": {"cubic_cell_side_angstrom": 9.929, "positions_angstrom": {"Al": [[0.238, 8.622, 6.068], [8.018, 0.767, 5.372], [7.563, 3.142, 7.596], [7.288, 5.786, 9.508], [9.391, 7.73, 0.002], [7.528, 8.193, 7.467], [4.983, 7.543, 9.183], [0.384, 6.381, 7.705], [2.323, 4.061, 6.501], [3.511, 1.842, 8.744], [9.383, 3.75, 4.972], [2.362, 4.797, 3.87], [4.725, 5.804, 5.932], [3.944, 7.505, 3.554], [3.845, 3.114, 1.722], [2.096, 9.114, 8.59], [1.31, 0.141, 0.915], [0.423, 0.956, 3.869], [8.038, 5.764, 5.765], [5.099, 0.637, 3.663]], "La": [[7.692, 7.933, 3.457], [7.103, 2.688, 1.072]], "N": [[4.468, 0.921, 5.406], [3.006, 0.307, 0.049], [7.398, 5.271, 1.491], [0.67, 1.26, 2.105], [1.508, 4.877, 7.903], [8.197, 9.143, 8.944], [5.493, 8.994, 0.304], [8.038, 7.934, 1.262], [4.802, 1.511, 1.942], [3.641, 3.54, 9.616], [8.651, 5.231, 4.106], [2.279, 3.579, 2.511], [2.483, 6.519, 3.09], [4.098, 7.492, 5.397], [8.843, 7.291, 6.49], [5.123, 5.936, 0.199], [6.57, 4.073, 8.843], [2.213, 9.534, 6.723]], "O": [[1.479, 7.208, 6.274], [9.093, 2.032, 4.624], [8.987, 6.161, 9.081], [4.38, 5.173, 7.564], [9.265, 0.247, 6.795], [6.502, 7.091, 8.36], [6.376, 5.915, 5.601], [2.705, 2.282, 7.084], [2.065, 5.82, 0.433], [8.545, 4.177, 6.532], [5.152, 4.156, 2.237], [0.799, 7.876, 8.652], [1.9, 1.291, 4.679], [3.533, 4.644, 5.236], [8.447, 2.012, 8.647], [1.055, 3.259, 0.164], [0.654, 0.418, 9.153], [0.011, 6.155, 1.925], [6.909, 1.955, 6.359], [1.139, 8.26, 1.202], [5.464, 6.788, 2.872], [3.518, 7.901, 8.142], [4.141, 9.172, 2.754], [1.158, 4.115, 5.111], [6.617, 9.45, 6.585], [9.363, 3.58, 2.146], [9.575, 9.366, 4.487], [5.013, 1.242, 8.073], [6.826, 0.26, 4.057], [7.53, 0.62, 1.234]], "Si": [[8.802, 5.111, 2.452], [2.833, 1.015, 5.925], [5.725, 5.606, 1.786], [4.38, 0.022, 1.168], [1.993, 4.454, 9.452], [2.96, 7.955, 6.492], [9.109, 0.552, 8.426], [4.938, 4.625, 8.975], [0.929, 2.903, 1.772], [1.546, 6.688, 1.727], [7.215, 9.172, 0.475], [5.651, 0.862, 6.639]]}}, "run_times": ["a learned potential's quench at 7 K/ps in LAMMPS, 4 melts to a run, 4 runs (402 atoms): 4,159 to 4,541 s each on 4 vCPUs (AMD EPYC).", "a learned potential's quench of 6 small cells in LAMMPS (80 atoms): 299 s on 4 vCPUs (AMD EPYC).", "r²SCAN relaxation, 6 runs (80 to 82 atoms): 19 to 74 s each on 16 vCPUs (AMD EPYC, Intel Xeon).", "r²SCAN single point, 6 runs (80 to 82 atoms): 5 to 21 s each on 16 vCPUs (AMD EPYC, Intel Xeon).", "HSE06 single point, 6 runs (80 to 82 atoms): 11 to 52 s each on 16 vCPUs (AMD EPYC, Intel Xeon)."]}